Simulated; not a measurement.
{"property": "segregation of a dopant, solute or vacancy to a planar fault", "host": "Al3Sc", "host_structure": "L1₂", "fault": "superlattice intrinsic stacking fault on (1 1 1), with a shift of 1/3[-1 -1 2]", "guest": "Zr on a site of Al", "series": ["Guests on sites of Al at the superlattice intrinsic stacking fault on (1 1 1), with a shift of 1/3[-1 -1 2] in L1₂ Al3Sc"], "definition": "A segregation energy is that of the cell with the guest at a site, less that with it at the reference, 10.6 Å from the fault's middle. A negative one means that the fault binds the guest.", "method": "r²SCAN, with plane waves and PAW, in a fixed periodic cell of 120 sites, in which the faults lie 24 Å apart and the guest 10.0 Å from its images. The learned potential PET-MAD, which knows no charge, relaxed 15 starts, with the guest or its neighbours pushed off each site. r²SCAN relaxed every atom, from each ideal site, keeping each start's symmetry. The plane waves faded out smoothly about a cutoff of 330 eV, with Gaussian smearing of 0.2 eV, and energies are taken to zero width. It was relaxed on 3×3×1 k-points, and its energy is on 7×7×2. The DFT code's search for lower electronic states ran on each final structure, on the coarser mesh, and included magnetic ones. PBEsol and RPBE repeated the main sites as single points on r²SCAN's structures, at 300 and 300 eV. The structures were scaled by 0.996 for PBEsol and 1.013 for RPBE, which brings the pure host to that functional's own volume. There is no spin–orbit coupling, and no vibration or temperature. Neighbours are listed out to 3.53 Å, or to 1.22 times the nearest one's distance if that is more.", "known_errors": "These segregation energies haven't been checked against measurements. Wider or longer cells, or denser k-meshes, moved the energies of ten substitutional solutes in nonmagnetic elemental metals by 0.005 eV (5%) on average, and at most by 0.02. Larger cells weren't tried in compounds. A search with three times the starts and no symmetry changed one of 13 cases drawn at random, none of them an interstitial, by over 0.01 eV. That was Ni in TiN, by 0.06, which can leave its site in several directions. A metal's expansion is an estimate, corrected by the finer mesh's stress and a guessed stiffness, and can differ by 0.05 Å from its relaxed structure's.", "segregation_energy_on_the_site_nearest_the_fault's_middle_eV": {"r2SCAN": -0.152, "PBEsol": -0.143, "RPBE": -0.107}, "agreement": "The methods agree on the sign. They span 0.045, or 34% of their mean size.", "lowest_site_near_the_fault": {"height_ang": 3.5, "segregation_energy_eV": {"r2SCAN": -0.236, "PBEsol": -0.211, "RPBE": -0.193}}, "sites": [{"height_ang": 1.16, "segregation_energy_eV": {"r2SCAN": -0.152, "PBEsol": -0.143, "RPBE": -0.107}, "r2SCAN": {"without_the_guest": {"neighbours_ang": "2 Al at 2.744, 2 Al at 2.832, 2 Al at 2.854, 2 Sc at 2.891, 1 Sc at 2.910, 1 Sc at 2.919, 2 Al at 3.036", "bader_charge_e": -0.47}, "neighbours_ang": "3 Al at 2.862, 1 Al at 2.867, 2 Al at 2.883, 1 Sc at 2.914, 1 Al at 2.923, 1 Al at 2.930, 1 Sc at 2.959, 1 Sc at 2.980, 1 Sc at 2.987", "move_off_the_site_ang": 0.2, "bader_charge_e": 0.52, "moment_muB": 0.52, "segregation_on_the_coarser_mesh_eV": -0.168}}, {"height_ang": 3.5, "segregation_energy_eV": {"r2SCAN": -0.236, "PBEsol": -0.211, "RPBE": -0.193}, "r2SCAN": {"without_the_guest": {"neighbours_ang": "2 Al at 2.854, 2 Al at 2.877, 1 Sc at 2.881, 2 Al at 2.886, 3 Sc at 2.890, 2 Al at 2.903", "bader_charge_e": -0.37}, "neighbours_ang": "2 Al at 2.824, 2 Al at 2.874, 2 Al at 2.912, 2 Al at 2.942, 2 Sc at 2.976, 1 Sc at 2.981, 1 Sc at 3.004", "move_off_the_site_ang": 0.11, "bader_charge_e": 0.51, "segregation_on_the_coarser_mesh_eV": -0.285}}, {"height_ang": 5.86, "segregation_energy_eV": {"r2SCAN": 0.004}, "r2SCAN": {"without_the_guest": {"neighbours_ang": "6 Al at 2.888, 4 Sc at 2.892, 2 Al at 2.891", "bader_charge_e": -0.43}, "neighbours_ang": "5 Al at 2.889, 3 Al at 2.894, 2 Sc at 2.976, 1 Sc at 2.985, 1 Sc at 2.996", "move_off_the_site_ang": 0.01, "bader_charge_e": 0.52, "segregation_on_the_coarser_mesh_eV": -0.029}}, {"height_ang": 8.22, "segregation_energy_eV": {"r2SCAN": -0.021}, "r2SCAN": {"without_the_guest": {"neighbours_ang": "8 Al at 2.890, 3 Sc at 2.891, 1 Sc at 2.902", "bader_charge_e": -0.42}, "neighbours_ang": "4 Al at 2.888, 2 Al at 2.896, 2 Al at 2.901, 2 Sc at 2.976, 1 Sc at 2.989, 1 Sc at 2.997", "move_off_the_site_ang": 0.0, "bader_charge_e": 0.52, "segregation_on_the_coarser_mesh_eV": -0.034}}, {"height_ang": 10.58, "role": "the reference", "stands_at_eV": 0.0, "r2SCAN": {"without_the_guest": {"neighbours_ang": "8 Al at 2.891, 4 Sc at 2.890", "bader_charge_e": -0.42}, "neighbours_ang": "4 Al at 2.890, 3 Al at 2.895, 1 Al at 2.900, 2 Sc at 2.974, 1 Sc at 2.987, 1 Sc at 2.992", "move_off_the_site_ang": 0.0, "bader_charge_e": 0.52}}], "change_in_the_fault's_energy_for_each_percent_of_those_sites_mJ_per_m2": {"about": "It's an estimate for dilute guests spread at random, with no segregation. One part sums the energies on the 6 atomic planes of Al nearest the fault, and is uncertain by about 2.1, from the reference alone. The other is from the fault's own stress, as each per cent changes the lattice by +0.195%, taken as alike along all axes.", "r2SCAN": -20.0, "its_parts": {"from_the_sites": -12.8, "from_the_lattice": -7.2}}, "relaxation_volume_at_the_reference_from_the_cell's_pressure_r2SCAN_ang3": 13.3, "clean_fault_r2SCAN": {"energy_mJ_per_m2": 224, "expansion_along_the_normal_ang": -0.08, "volume_for_each_site_ang3": 17.03}, "perfect_crystal_r2SCAN": {"space_group": "Pm-3m (221)", "unstrained_cell_to_which_the_indices_refer": {"a_ang": 4.087, "b_ang": 4.087, "c_ang": 4.087, "alpha": 90.0, "beta": 90.0, "gamma": 90.0}, "bulk_modulus_at_fixed_shape_and_sites_GPa": 94}, "structures_r2SCAN": {"about": "The atoms are those nearest the guest, in Å from it, with z along the fault's normal.", "cell_ang": [[8.669, -5.005, 0.0], [0.0, 10.01, 0.0], [-2.89, -1.668, 23.551]], "at_a_height_of_1.16_ang": ["Zr 0.000 0.000 0.000", "Al -1.505 2.433 0.030", "Al 2.861 0.069 0.021", "Al -2.862 0.082 0.030", "Al 1.366 -2.520 0.023", "Al -0.135 1.684 -2.334", "Al -1.530 -0.729 -2.335", "Sc 1.398 -0.813 -2.424", "Al -0.104 1.717 2.364", "Al -1.543 -0.777 2.366", "Sc 1.388 -0.810 2.485", "Sc 1.376 2.643 0.005", "Sc -1.604 -2.519 0.005", "Al 2.762 1.717 2.374", "Al -0.112 -3.264 2.375", "Al 2.848 1.668 -2.338", "Al -0.025 -3.308 -2.339", "Al -2.902 1.670 -2.314", "Al -2.980 1.715 2.376", "Al -0.096 0.053 -4.716", "Al 4.230 2.459 0.026", "Al -0.019 -4.900 0.025", "Al 4.253 -0.710 -2.336", "Al 2.739 -3.335 -2.335", "Sc 4.270 -2.471 0.001", "Al 2.814 -3.289 2.378", "Al 1.330 0.905 4.757", "Al -0.124 -1.612 4.758", "Al -2.992 -3.278 2.391", "Sc -1.542 4.243 -2.301"], "at_the_reference": ["Zr 0.000 0.000 0.000", "Al 2.888 0.012 0.010", "Al -2.889 -0.004 0.001", "Al 1.435 -2.508 0.009", "Al -1.441 2.507 0.001", "Al -0.008 -1.667 -2.365", "Al 1.440 0.841 -2.367", "Al -0.005 1.668 2.368", "Al -1.448 -0.831 2.372", "Sc -1.489 -2.574 0.004", "Sc 1.484 2.578 0.003", "Sc -1.495 0.864 -2.438", "Sc 1.487 -0.861 2.449", "Al 2.861 -1.652 -2.350", "Al -2.873 1.658 2.360", "Al -2.877 -1.660 -2.365", "Al 2.868 1.666 2.373", "Al 0.000 3.323 -2.365", "Al -0.009 -3.319 2.373", "Sc 4.332 -2.500 0.003", "Al -0.003 -5.003 0.005", "Al 2.896 3.335 -2.380", "Al -2.902 -3.330 2.387", "Al 2.898 -3.346 2.372", "Al -2.904 3.350 -2.364", "Sc 1.443 -4.192 -2.368", "Al 0.012 1.665 -4.744", "Sc 4.352 0.847 -2.369", "Al -1.436 -0.843 -4.744", "Al -0.021 -1.661 4.752"]}, "run_times": ["r²SCAN relaxation of the perfect crystal, in the DFT code (4 atoms): 14 s on 8 vCPUs (AMD EPYC).", "a search of a boundary's structures on the learned potential PET-MAD (40 atoms): 38 s on 16 vCPUs (Intel Xeon).", "r²SCAN relaxation of a fault, with single points of it and of the perfect crystal, in the DFT code (40 atoms): 290 s on 16 vCPUs (AMD EPYC).", "a search of a guest's sites and forms on the learned potential PET-MAD (120 atoms): 35 s on 16 vCPUs (AMD EPYC).", "r²SCAN runs of the wide cell without a guest, in the DFT code, 2 runs (120 atoms): 123 to 127 s each on 16 vCPUs (AMD EPYC, Intel Xeon).", "r²SCAN relaxation and single point of a guest at one site, in the DFT code, 5 runs (120 atoms): 1,173 to 5,546 s each on 16 vCPUs (Intel Xeon).", "PBEsol search for the perfect crystal's volume, in the DFT code (4 atoms): 5 s on 8 vCPUs (AMD EPYC).", "PBEsol single points on r²SCAN's structures, in the DFT code, 3 runs (120 atoms): 328 to 1,620 s each on 16 vCPUs (AMD EPYC, Intel Xeon, Intel Xeon 6975P-C).", "RPBE search for the perfect crystal's volume, in the DFT code (4 atoms): 6 s on 8 vCPUs (AMD EPYC).", "RPBE single points on r²SCAN's structures, in the DFT code, 3 runs (120 atoms): 275 to 815 s each on 16 vCPUs (Intel Xeon 6975P-C, Intel Xeon Platinum 8488C)."]}